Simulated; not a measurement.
{"material": "I4/mcm CuAl₂(110) on Pbcm PbO(100)", "family": "metals on semiconductors and insulators", "design": {"substrate": "PbO", "film": "CuAl2", "fit": 1}, "method": "One abrupt interface between two stoichiometric slabs in vacuum, at 0 K, with the film strained to the substrate. Indices are on the axes of each space group's standard setting. Each crystal was relaxed beforehand in r²SCAN+rVV10 in VASP. The learned potential PET-MAD ranked its faces and endings, and with D3 chose the arrangement, and but for magnetic metals and some other magnets set the film's thinning and inner displacements and each slab's far face, which DFT holds as they are. r²SCAN+rVV10 in our DFT code (PAW, 480 eV, dipole correction) relaxed up to 6 Å on each side of the interface, and the same atoms of each slab alone, for up to three pairs of endings. The values are those of the pair with the highest work of separation less the cost of its two cuts, which is the potential's less what the bare slabs gain in DFT. Band edges are those of the unstrained bulk crystals in HSE06, plus any spin–orbit shift from r²SCAN in VASP, lined up by the atoms' potentials in each slab's middle, and followed to the interface along any field there.", "check_against_measurements": {"summary": "The barriers were compared with published measurements on 249 pairs, whatever face was measured and with a pair's two barriers related by its measured gap, and were 0.45 eV off for electrons and 0.53 for holes (root mean square), with the largest misses on wide gaps. Their differences between two substrates under one metal beat predicting none, though for electrons only narrowly without the gaps of over 5 eV, but those between two metals on one substrate didn't: they were 0.44 eV off against 0.38, though 70% of those measured at 0.2 eV or more had the right sign. The works were compared with those of 62 pairs, mostly from liquid drops on ceramics or glass and then raised by 28% (the median by which the solid metals' calculated surface energies exceed their liquids' measured surface tensions), and were 0.76 J/m² too high on average, most of all on nitrides, SiC and diamond, and their differences were worse than predicting none (1.04 against 0.54 J/m²). The dipole is unchecked. Where two metals' barriers were calculated to differ by 0.65 eV or more, the measured difference was typically a third of that, so a ranking of metals is the calculation's, and may not hold in real contacts. The 25 electron barriers that were calculated at 0.6 eV or less, with 1.5 eV or more for holes, were 0.5 eV too low on average. About a fifth of the library was added after this comparison: most of its magnets, ordered alloys and semimetals, every crystal of over 24 atoms, and those with Pr, Nd or a noble gas. Eleven electron barriers with those metals, seven of them Cr's, were then 0.77 eV off, or 0.43 without Cr on BN, which was 2.2 eV too low. Three more were stopped unfinished.", "properties": {"electron barrier": {"bar": "missed, with an error in a change of substrate of 0.63 eV, against a bar of 0.40 and 1.31 for predicting no change", "least_change_taken_as_resolved": "0.65 eV"}, "hole barrier": {"bar": "missed, with an error in a change of substrate of 0.80 eV, against a bar of 0.40 and 1.71 for predicting no change", "least_change_taken_as_resolved": "0.8 eV"}}, "failed": {"a barrier's change between two metals on one substrate": "an error of 0.44 eV, against a bar of 0.40 and 0.38 for predicting no change", "work of separation": "an error in a change of 1.04 J/m², against a bar of 0.45 and 0.54 for predicting no change"}}, "known_limit": "Against measurements of liquid metals on crystals with a gap, this method's works of separation did worse than predicting no change. They are those of ideal, clean faces, and can be many times the measured ones, above all on diamond, SiC and nitrides.", "warnings": ["Nothing tests how far the two crystals would react in time, or whether this interface could be grown. Other faces, endings or oxygen contents can give very different values."], "caution": "Some of these results are doubtful; see the notes after them.", "substrate": {"formula": "PbO", "space_group": "Pbcm", "lattice_lengths_A": [5.915, 5.502, 4.724], "face": "(100)", "cells_in_the_ending": 1, "outer_planes_before_relaxing": "Pb₂, O₂ at 0.6 Å, O₂ at 2.2 Å, Pb₂ at 2.7 Å", "on_the_relaxed_bare_face": "each element's outermost atom lies at a depth of 0.0 Å for Pb and 0.6 Å for O", "hse06_gap_eV": 2.9, "r2scan_rvv10_gap_without_spin_orbit_coupling_eV": 2.45, "spin_orbit_coupling_included": true, "bare_ionisation_energy_eV": 5.45, "bare_electron_affinity_eV": 2.55}, "film": {"formula": "CuAl2", "space_group": "I4/mcm", "lattice_lengths_A": [5.99, 5.99, 4.791], "face": "(110)", "cells_in_the_ending": 1, "outer_planes_before_relaxing": "Al, Cu₂ at 0.8 Å, Al at 1.5 Å, Al₂ at 2.9 Å", "on_the_relaxed_bare_face": "each element's outermost atom lies at a depth of 0.0 Å for Al and 0.5 Å for Cu", "note": "The lattice lengths are the unstrained crystal's, and the bare levels the strained film's.", "bare_work_function_eV": 4.49}, "fit": "4 cells of CuAl₂(110) on 3 of PbO(100), with [001] along [001], in 78.0 Å² and 168 atoms; the film is strained by −1.4% and −2.6% in the plane and +1.6% along its normal", "values": {"electron_barrier_eV": 0.41, "hole_barrier_eV": 2.49, "work_of_separation_J_per_m2": 0.64, "shortest_distance_across_A": 1.8, "interface_dipole_eV": 1.53}, "standard_errors": {}, "definitions": {"electron_barrier_eV": "The substrate's conduction edge less the Fermi level.", "hole_barrier_eV": "The Fermi level less the substrate's valence edge.", "work_of_separation_J_per_m2": "The energy to part the interface into two relaxed slabs, with the film still strained.", "shortest_distance_across_A": "The shortest distance between an atom of the substrate and one of the film.", "interface_dipole_eV": "How far joining raises the film's levels against the substrate's, from where a common vacuum level puts them."}, "search": ["the learned potential PET-MAD, with D3's dispersion, relaxed 32 placings of 2 pairs of endings, and has a work of separation of 0.84 J/m² for this one", "PbO ends, before relaxing and in one cell of its face, in Pb₂, O₂ at 0.6 Å, O₂ at 2.2 Å, Pb₂ at 2.7 Å", "CuAl₂ ends, before relaxing and in one cell of its face, in Al, Cu₂ at 0.8 Å, Al at 1.5 Å, Al₂ at 2.9 Å"], "other_endings": ["in the same DFT with CuAl₂ ending in Al₂, Al at 1.3 Å, Cu₂ at 2.1 Å, Al at 2.9 Å, which ranks 0.25 J/m² behind: electron barrier 1.23 eV, hole barrier 1.67 eV, dipole +0.74 eV and work of separation 0.40 J/m², with a bare work function of 4.52 eV for CuAl₂ and Al–Pb nearest across (its joined cell's furthest atom, of Al, moved 0.15 Å)"], "bonding": "shortest distance across 1.80 Å (Al–O, the film's atom first); contacts within 1.17 times their covalent radii and 0.7 Å of both atoms' shortest: Al–O 2.6 per nm² at 1.80 Å, Al–Pb 2.6 per nm² at 3.07 Å", "structure": {"cell_A": [[4.724, 0.0, 0.0], [0.0, 16.507, 0.0], [0.0, 0.0, 48.0]], "symbols": "Pb Pb O O O O Pb Pb Pb Pb O O O O Pb Pb Pb Pb O O O O Pb Pb Pb Pb O O O O Pb Pb Pb Pb O O O O Pb Pb Pb Pb O O O O Pb Pb Pb Pb O O O O Pb Pb Pb Pb O O O O Pb Pb Pb Pb O O O O Pb Pb Pb Pb O O O O Pb Pb Pb Pb O O O O Pb Pb Pb Pb O O O O Pb Pb Al Al Al Cu Cu Al Al Al Al Cu Cu Al Al Al Al Cu Cu Al Al Al Al Cu Cu Al Al Al Al Cu Cu Al Al Al Al Cu Cu Al Al Al Al Cu Cu Al Al Al Al Cu Cu Al Al Al Al Cu Cu Al Al Al Al Cu Cu Al Al Al Al Cu Cu Al Al Al Al Cu Cu Al", "substrate_atoms": 96, "positions_from_the_learned_potential_A": [[3.55, 2.79, 6.76], [1.19, 5.42, 6.75], [3.56, 4.98, 7.32], [1.19, 3.23, 7.32], [1.19, 0.49, 8.91], [3.56, 2.22, 8.91], [1.2, 2.67, 9.48], [3.56, 0.04, 9.47], [3.54, 2.81, 12.69], [1.18, 5.44, 12.69], [3.54, 5.0, 13.26], [1.18, 3.25, 13.26], [1.18, 0.5, 14.85], [3.54, 2.25, 14.85], [1.18, 2.69, 15.42], [3.54, 0.06, 15.42], [3.54, 2.81, 18.6], [1.18, 5.44, 18.6], [3.54, 5.0, 19.17], [1.18, 3.25, 19.17], [1.18, 0.5, 20.76], [3.54, 2.25, 20.76], [1.18, 2.69, 21.33], [3.54, 0.06, 21.33], [3.6, 2.81, 24.61], [1.24, 5.44, 24.44], [3.65, 5.03, 25.04], [1.29, 3.26, 25.11], [1.35, 0.84, 27.93], [3.69, 2.36, 26.8], [1.2, 3.12, 27.44], [3.6, 0.2, 27.44], [3.55, 8.29, 6.76], [1.19, 10.92, 6.75], [3.56, 10.48, 7.32], [1.19, 8.73, 7.32], [1.19, 5.99, 8.91], [3.56, 7.73, 8.91], [1.2, 8.17, 9.48], [3.56, 5.54, 9.47], [3.54, 8.31, 12.69], [1.18, 10.95, 12.69], [3.54, 10.5, 13.26], [1.18, 8.76, 13.26], [1.18, 6.01, 14.85], [3.54, 7.75, 14.85], [1.18, 8.2, 15.42], [3.54, 5.56, 15.42], [3.54, 8.31, 18.6], [1.18, 10.95, 18.6], [3.54, 10.5, 19.17], [1.18, 8.76, 19.17], [1.18, 6.01, 20.76], [3.54, 7.75, 20.76], [1.18, 8.2, 21.33], [3.54, 5.56, 21.33], [3.6, 8.57, 24.45], [1.24, 11.2, 24.62], [3.67, 10.76, 25.12], [1.29, 8.99, 25.04], [1.28, 6.14, 26.59], [3.64, 7.89, 26.61], [1.23, 8.3, 27.17], [3.59, 5.72, 27.17], [3.55, 13.79, 6.76], [1.19, 16.42, 6.75], [3.56, 15.98, 7.32], [1.19, 14.24, 7.32], [1.19, 11.49, 8.91], [3.56, 13.23, 8.91], [1.2, 13.67, 9.48], [3.56, 11.04, 9.47], [3.54, 13.81, 12.69], [1.18, 16.45, 12.69], [3.54, 16.0, 13.26], [1.18, 14.26, 13.26], [1.18, 11.51, 14.85], [3.54, 13.25, 14.85], [1.18, 13.7, 15.42], [3.54, 11.06, 15.42], [3.54, 13.81, 18.6], [1.18, 16.45, 18.6], [3.54, 16.0, 19.17], [1.18, 14.26, 19.17], [1.18, 11.51, 20.76], [3.54, 13.25, 20.76], [1.18, 13.7, 21.33], [3.54, 11.06, 21.33], [3.56, 14.01, 24.37], [1.19, 0.01, 24.4], [3.28, 16.09, 25.13], [0.92, 14.42, 25.12], [1.35, 11.67, 26.8], [3.72, 13.18, 27.92], [1.24, 13.82, 27.43], [3.55, 10.91, 27.44], [3.63, 11.85, 41.25], [3.63, 14.57, 41.25], [1.27, 13.21, 40.03], [0.09, 11.15, 39.07], [2.45, 11.15, 39.07], [3.63, 13.22, 38.34], [1.27, 11.89, 36.95], [1.27, 14.54, 36.95], [3.64, 13.21, 35.63], [2.46, 11.15, 34.82], [0.1, 11.15, 34.82], [1.28, 13.22, 33.97], [3.64, 11.88, 32.68], [3.64, 14.56, 32.69], [1.28, 13.22, 31.25], [2.46, 15.27, 30.58], [0.1, 15.27, 30.58], [3.65, 13.26, 29.7], [3.63, 3.6, 41.25], [3.63, 6.32, 41.25], [1.27, 4.96, 40.03], [0.09, 2.9, 39.07], [2.45, 2.9, 39.07], [3.63, 4.96, 38.34], [1.27, 3.64, 36.95], [1.27, 6.29, 36.95], [3.64, 4.96, 35.63], [2.46, 2.89, 34.82], [0.09, 2.89, 34.82], [1.28, 4.95, 33.99], [3.64, 3.6, 32.69], [3.64, 6.29, 32.7], [1.27, 4.94, 31.29], [2.45, 7.02, 30.58], [0.09, 7.02, 30.58], [3.63, 4.94, 30.08], [1.27, 15.98, 41.25], [1.27, 2.19, 41.25], [3.63, 0.83, 40.03], [2.45, 15.28, 39.07], [0.09, 15.28, 39.07], [1.27, 0.84, 38.34], [3.64, 16.02, 36.95], [3.64, 2.16, 36.95], [1.28, 0.83, 35.63], [0.1, 15.27, 34.83], [2.46, 15.27, 34.83], [3.64, 0.83, 33.97], [1.28, 16.0, 32.69], [1.28, 2.17, 32.69], [3.64, 0.82, 31.25], [0.1, 2.86, 30.55], [2.45, 2.86, 30.56], [1.28, 0.78, 29.71], [1.27, 7.73, 41.25], [1.27, 10.44, 41.25], [3.63, 9.09, 40.03], [2.45, 7.03, 39.07], [0.09, 7.02, 39.07], [1.27, 9.09, 38.34], [3.64, 7.76, 36.95], [3.64, 10.42, 36.95], [1.28, 9.08, 35.63], [0.1, 7.02, 34.82], [2.46, 7.02, 34.82], [3.64, 9.09, 33.99], [1.27, 7.76, 32.7], [1.28, 10.45, 32.69], [3.63, 9.1, 31.29], [0.09, 11.18, 30.56], [2.46, 11.18, 30.54], [1.27, 9.1, 30.07]], "relaxed_positions_A": [[3.55, 2.79, 6.76], [1.19, 5.42, 6.75], [3.56, 4.98, 7.32], [1.19, 3.23, 7.32], [1.19, 0.49, 8.91], [3.56, 2.22, 8.91], [1.2, 2.67, 9.48], [3.56, 0.04, 9.47], [3.54, 2.81, 12.69], [1.18, 5.44, 12.69], [3.54, 5.0, 13.26], [1.18, 3.25, 13.26], [1.18, 0.5, 14.85], [3.54, 2.25, 14.85], [1.18, 2.69, 15.42], [3.54, 0.06, 15.42], [3.54, 2.81, 18.6], [1.18, 5.44, 18.6], [3.54, 5.0, 19.17], [1.18, 3.25, 19.17], [1.18, 0.5, 20.76], [3.54, 2.25, 20.76], [1.18, 2.69, 21.33], [3.54, 0.06, 21.33], [3.58, 2.86, 24.56], [1.23, 5.48, 24.41], [3.65, 5.07, 24.98], [1.3, 3.33, 25.05], [1.34, 0.86, 27.9], [3.7, 2.34, 26.73], [1.17, 3.12, 27.4], [3.59, 0.2, 27.41], [3.55, 8.29, 6.76], [1.19, 10.92, 6.75], [3.56, 10.48, 7.32], [1.19, 8.73, 7.32], [1.19, 5.99, 8.91], [3.56, 7.73, 8.91], [1.2, 8.17, 9.48], [3.56, 5.54, 9.47], [3.54, 8.31, 12.69], [1.18, 10.95, 12.69], [3.54, 10.5, 13.26], [1.18, 8.76, 13.26], [1.18, 6.01, 14.85], [3.54, 7.75, 14.85], [1.18, 8.2, 15.42], [3.54, 5.56, 15.42], [3.54, 8.31, 18.6], [1.18, 10.95, 18.6], [3.54, 10.5, 19.17], [1.18, 8.76, 19.17], [1.18, 6.01, 20.76], [3.54, 7.75, 20.76], [1.18, 8.2, 21.33], [3.54, 5.56, 21.33], [3.59, 8.54, 24.41], [1.22, 11.17, 24.56], [3.66, 10.71, 25.05], [1.29, 8.96, 24.98], [1.28, 6.15, 26.55], [3.64, 7.88, 26.55], [1.21, 8.3, 27.12], [3.57, 5.72, 27.12], [3.55, 13.79, 6.76], [1.19, 16.42, 6.75], [3.56, 15.98, 7.32], [1.19, 14.24, 7.32], [1.19, 11.49, 8.91], [3.56, 13.23, 8.91], [1.2, 13.67, 9.48], [3.56, 11.04, 9.47], [3.54, 13.81, 12.69], [1.18, 16.45, 12.69], [3.54, 16.0, 13.26], [1.18, 14.26, 13.26], [1.18, 11.51, 14.85], [3.54, 13.25, 14.85], [1.18, 13.7, 15.42], [3.54, 11.06, 15.42], [3.54, 13.81, 18.6], [1.18, 16.45, 18.6], [3.54, 16.0, 19.17], [1.18, 14.26, 19.17], [1.18, 11.51, 20.76], [3.54, 13.25, 20.76], [1.18, 13.7, 21.33], [3.54, 11.06, 21.33], [3.48, 13.96, 24.47], [1.11, 0.07, 24.53], [3.25, 16.07, 25.08], [0.89, 14.43, 25.06], [1.35, 11.69, 26.72], [3.71, 13.17, 27.89], [1.23, 13.82, 27.39], [3.53, 10.9, 27.4], [3.63, 11.85, 41.27], [3.64, 14.57, 41.27], [1.28, 13.21, 40.05], [0.1, 11.15, 39.09], [2.46, 11.15, 39.09], [3.64, 13.21, 38.36], [1.28, 11.89, 36.97], [1.28, 14.54, 36.97], [3.64, 13.21, 35.65], [2.46, 11.15, 34.84], [0.1, 11.15, 34.84], [1.28, 13.22, 34.01], [3.64, 11.87, 32.69], [3.65, 14.55, 32.69], [1.29, 13.22, 31.24], [2.47, 15.27, 30.56], [0.11, 15.27, 30.56], [3.65, 13.25, 29.68], [3.63, 3.6, 41.27], [3.64, 6.32, 41.27], [1.28, 4.96, 40.05], [0.1, 2.9, 39.09], [2.46, 2.9, 39.09], [3.64, 4.96, 38.36], [1.28, 3.64, 36.97], [1.28, 6.29, 36.97], [3.64, 4.96, 35.65], [2.46, 2.89, 34.84], [0.1, 2.89, 34.84], [1.28, 4.95, 34.04], [3.65, 3.61, 32.7], [3.64, 6.3, 32.72], [1.28, 4.94, 31.34], [2.46, 7.02, 30.59], [0.1, 7.02, 30.59], [3.64, 4.94, 30.08], [1.27, 15.98, 41.27], [1.27, 2.19, 41.27], [3.64, 0.83, 40.05], [2.46, 15.28, 39.09], [0.1, 15.28, 39.09], [1.28, 0.83, 38.36], [3.64, 16.02, 36.97], [3.64, 2.16, 36.97], [1.28, 0.83, 35.65], [0.1, 15.27, 34.84], [2.46, 15.27, 34.84], [3.64, 0.83, 34.01], [1.28, 16.0, 32.69], [1.28, 2.17, 32.69], [3.65, 0.82, 31.24], [0.11, 2.86, 30.55], [2.46, 2.86, 30.56], [1.29, 0.79, 29.69], [1.27, 7.73, 41.27], [1.27, 10.44, 41.27], [3.64, 9.09, 40.05], [2.46, 7.02, 39.09], [0.1, 7.02, 39.09], [1.28, 9.09, 38.36], [3.64, 7.76, 36.97], [3.64, 10.42, 36.97], [1.28, 9.08, 35.65], [0.1, 7.02, 34.85], [2.46, 7.02, 34.85], [3.64, 9.09, 34.04], [1.28, 7.74, 32.72], [1.28, 10.43, 32.7], [3.64, 9.1, 31.34], [0.1, 11.18, 30.56], [2.47, 11.18, 30.55], [1.28, 9.1, 30.09]], "largest_force_eV_per_A": 0.014}, "notes_on_the_results": {"warnings": ["The joined cell has rearranged, moving an atom of O in PbO by 1.3 Å, and another search could end elsewhere."]}, "run_times": ["structure search with the learned potential PET-MAD and D3 (168 atoms): 363 s on 16 vCPUs (AMD EPYC).", "r²SCAN+rVV10 potentials and edges of a bulk crystal in our DFT code (8 atoms): 3 s on 16 vCPUs (AMD EPYC).", "HSE06 band edges of a bulk crystal in our DFT code (8 atoms): 5 s on 16 vCPUs (AMD EPYC).", "r²SCAN+rVV10 relaxation of a slab in our DFT code, 5 runs (72 to 168 atoms): 45 to 558 s each on 16 vCPUs (AMD EPYC, Intel Xeon).", "r²SCAN+rVV10 single point of a slab in our DFT code, 5 runs (72 to 168 atoms): 38 to 655 s each on 16 vCPUs (AMD EPYC, Intel Xeon)."]}